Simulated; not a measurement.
{"material": "Fm-3m Ag(100) on Pnma LaYO₃(100)", "family": "metals on semiconductors and insulators", "design": {"substrate": "LaYO3", "film": "Ag", "fit": 1}, "method": "One abrupt interface between two stoichiometric slabs in vacuum, at 0 K, with the film strained to the substrate. Indices are on the axes of each space group's standard setting. Each crystal was relaxed beforehand in r²SCAN+rVV10 in VASP. The learned potential PET-MAD ranked its faces and endings, and with D3 chose the arrangement, and but for magnetic metals and some other magnets set the film's thinning and inner displacements and each slab's far face, which DFT holds as they are. r²SCAN+rVV10 in our DFT code (PAW, 480 eV, dipole correction) relaxed up to 6 Å on each side of the interface, and the same atoms of each slab alone, for up to three pairs of endings. The values are those of the pair with the highest work of separation less the cost of its two cuts, which is the potential's less what the bare slabs gain in DFT. Band edges are those of the unstrained bulk crystals in HSE06, plus any spin–orbit shift from r²SCAN in VASP, lined up by the atoms' potentials in each slab's middle, and followed to the interface along any field there.", "check_against_measurements": {"summary": "The barriers were compared with published measurements on 249 pairs, whatever face was measured and with a pair's two barriers related by its measured gap, and were 0.45 eV off for electrons and 0.53 for holes (root mean square), with the largest misses on wide gaps. Their differences between two substrates under one metal beat predicting none, though for electrons only narrowly without the gaps of over 5 eV, but those between two metals on one substrate didn't: they were 0.44 eV off against 0.38, though 70% of those measured at 0.2 eV or more had the right sign. The works were compared with those of 62 pairs, mostly from liquid drops on ceramics or glass and then raised by 28% (the median by which the solid metals' calculated surface energies exceed their liquids' measured surface tensions), and were 0.76 J/m² too high on average, most of all on nitrides, SiC and diamond, and their differences were worse than predicting none (1.04 against 0.54 J/m²). The dipole is unchecked. Where two metals' barriers were calculated to differ by 0.65 eV or more, the measured difference was typically a third of that, so a ranking of metals is the calculation's, and may not hold in real contacts. The 25 electron barriers that were calculated at 0.6 eV or less, with 1.5 eV or more for holes, were 0.5 eV too low on average. About a fifth of the library was added after this comparison: most of its magnets, ordered alloys and semimetals, every crystal of over 24 atoms, and those with Pr, Nd or a noble gas. Eleven electron barriers with those metals, seven of them Cr's, were then 0.77 eV off, or 0.43 without Cr on BN, which was 2.2 eV too low. Three more were stopped unfinished.", "properties": {"electron barrier": {"bar": "missed, with an error in a change of substrate of 0.63 eV, against a bar of 0.40 and 1.31 for predicting no change", "least_change_taken_as_resolved": "0.65 eV"}, "hole barrier": {"bar": "missed, with an error in a change of substrate of 0.80 eV, against a bar of 0.40 and 1.71 for predicting no change", "least_change_taken_as_resolved": "0.8 eV"}}, "failed": {"a barrier's change between two metals on one substrate": "an error of 0.44 eV, against a bar of 0.40 and 0.38 for predicting no change", "work of separation": "an error in a change of 1.04 J/m², against a bar of 0.45 and 0.54 for predicting no change"}}, "known_limit": "Against measurements of liquid metals on crystals with a gap, this method's works of separation did worse than predicting no change. They are those of ideal, clean faces, and can be many times the measured ones, above all on diamond, SiC and nitrides.", "warnings": ["Nothing tests how far the two crystals would react in time, or whether this interface could be grown. Other faces, endings or oxygen contents can give very different values."], "substrate": {"formula": "LaYO3", "space_group": "Pnma", "lattice_lengths_A": [6.075, 8.487, 5.868], "face": "(100)", "cells_in_the_ending": 1, "outer_planes_before_relaxing": "O₂, LaO at 0.8 Å, Y₂ at 1.2 Å, LaO at 1.5 Å", "on_the_relaxed_bare_face": "each element's outermost atom lies at a depth of 0.0 Å for O, 0.6 Å for La and 0.8 Å for Y", "hse06_gap_eV": 6.36, "r2scan_rvv10_gap_without_spin_orbit_coupling_eV": 4.99, "spin_orbit_coupling_included": true, "bare_ionisation_energy_eV": 6.52, "bare_electron_affinity_eV": 0.17}, "film": {"formula": "Ag", "space_group": "Fm-3m", "lattice_lengths_A": [4.083, 4.083, 4.083], "face": "(100)", "cells_in_the_ending": 1, "outer_planes_before_relaxing": "Ag, Ag at 2.0 Å", "note": "The lattice lengths are the unstrained crystal's, and the bare levels the strained film's.", "bare_work_function_eV": 4.32}, "fit": "6 cells of Ag(100) on 1 of LaYO₃(100), with [011] along [001], in 49.8 Å² and 96 atoms; the film is strained by +1.6% and −2.0% in the plane and +0.3% along its normal", "values": {"electron_barrier_eV": 2.99, "hole_barrier_eV": 3.36, "work_of_separation_J_per_m2": 1.01, "shortest_distance_across_A": 2.34, "interface_dipole_eV": 1.16}, "standard_errors": {}, "definitions": {"electron_barrier_eV": "The substrate's conduction edge less the Fermi level.", "hole_barrier_eV": "The Fermi level less the substrate's valence edge.", "work_of_separation_J_per_m2": "The energy to part the interface into two relaxed slabs, with the film still strained.", "shortest_distance_across_A": "The shortest distance between an atom of the substrate and one of the film.", "interface_dipole_eV": "How far joining raises the film's levels against the substrate's, from where a common vacuum level puts them."}, "search": ["the learned potential PET-MAD, with D3's dispersion, relaxed 32 placings, and has a work of separation of 1.12 J/m² for this one", "LaYO₃ ends, before relaxing and in one cell of its face, in O₂, LaO at 0.8 Å, Y₂ at 1.2 Å, LaO at 1.5 Å"], "other_endings": [], "bonding": "shortest distance across 2.34 Å (Ag–O, the film's atom first); contacts within 1.17 times their covalent radii and 0.7 Å of both atoms' shortest: Ag–O 4.0 per nm² at 2.34–2.35 Å, Ag–Y 4.0 per nm² at 3.30–3.31 Å, Ag–La 6.0 per nm² at 3.43–3.63 Å", "structure": {"cell_A": [[5.868, 0.0, 0.0], [0.0, 8.487, 0.0], [0.0, 0.0, 43.2]], "symbols": "O O O La Y Y La O O O O O O La Y Y La O O O O O O La Y Y La O O O O O O La Y Y La O O O O O O La Y Y La O O O O O O La Y Y La O O O Ag Ag Ag Ag Ag Ag Ag Ag Ag Ag Ag Ag Ag Ag Ag Ag Ag Ag Ag Ag Ag Ag Ag Ag Ag Ag Ag Ag Ag Ag Ag Ag Ag Ag Ag Ag", "substrate_atoms": 60, "positions_from_the_learned_potential_A": [[5.12, 4.11, 7.06], [5.12, 0.13, 7.06], [2.28, 2.12, 7.53], [5.82, 6.36, 7.71], [3.1, 0.1, 7.92], [3.1, 4.14, 7.92], [0.06, 2.12, 8.01], [3.57, 6.36, 8.13], [1.27, 4.88, 9.08], [1.27, 7.86, 9.08], [4.01, 3.69, 9.79], [4.01, 0.55, 9.79], [0.77, 2.12, 10.47], [2.8, 6.37, 10.56], [0.03, 0.01, 10.88], [0.03, 4.23, 10.88], [3.02, 2.12, 11.24], [5.15, 6.37, 11.18], [1.81, 4.83, 12.08], [1.81, 7.9, 12.08], [4.74, 3.66, 12.76], [4.74, 0.59, 12.76], [2.17, 2.12, 13.57], [0.09, 6.37, 13.64], [2.93, 0.0, 13.94], [2.93, 4.24, 13.94], [5.77, 2.12, 14.24], [3.7, 6.37, 14.3], [1.13, 4.83, 15.12], [1.13, 7.9, 15.12], [4.06, 3.66, 15.8], [4.06, 0.59, 15.8], [0.76, 2.12, 16.61], [2.84, 6.37, 16.67], [0.0, 0.0, 16.98], [0.0, 4.24, 16.98], [3.03, 2.12, 17.28], [5.1, 6.37, 17.34], [1.81, 4.83, 18.15], [1.81, 7.9, 18.15], [4.74, 3.66, 18.83], [4.74, 0.59, 18.83], [2.2, 2.12, 19.71], [0.09, 6.37, 19.71], [2.95, 8.49, 20.01], [2.95, 4.25, 20.01], [5.75, 2.12, 20.35], [3.69, 6.36, 20.38], [1.11, 4.82, 21.18], [1.11, 7.91, 21.18], [4.17, 3.64, 21.84], [4.17, 0.61, 21.84], [0.69, 2.12, 22.68], [2.91, 6.37, 22.74], [0.08, 8.43, 23.06], [0.09, 4.3, 23.06], [2.93, 2.13, 23.2], [5.16, 6.36, 23.33], [2.13, 4.47, 23.89], [2.12, 8.25, 23.9], [3.25, 7.8, 36.14], [1.78, 0.72, 34.13], [3.25, 7.8, 32.07], [1.78, 0.72, 30.04], [3.27, 7.78, 27.98], [1.74, 0.72, 25.99], [3.25, 4.97, 36.14], [1.78, 6.38, 34.13], [3.25, 4.97, 32.07], [1.79, 6.38, 30.04], [3.27, 4.98, 27.98], [1.84, 6.39, 25.98], [3.25, 2.14, 36.14], [1.78, 3.55, 34.13], [3.25, 2.14, 32.07], [1.78, 3.56, 30.04], [3.2, 2.14, 28.0], [1.74, 3.56, 25.99], [0.32, 7.8, 36.14], [4.72, 0.72, 34.13], [0.32, 7.8, 32.07], [4.71, 0.73, 30.02], [0.31, 7.78, 27.99], [4.69, 0.76, 25.98], [0.32, 4.97, 36.14], [4.72, 6.38, 34.13], [0.32, 4.97, 32.07], [4.72, 6.38, 30.05], [0.32, 4.98, 27.99], [4.8, 6.38, 25.89], [0.32, 2.14, 36.14], [4.72, 3.55, 34.13], [0.32, 2.14, 32.07], [4.72, 3.55, 30.02], [0.32, 2.14, 27.99], [4.69, 3.53, 25.98]], "relaxed_positions_A": [[5.12, 4.11, 7.06], [5.12, 0.13, 7.06], [2.28, 2.12, 7.53], [5.82, 6.36, 7.71], [3.1, 0.1, 7.92], [3.1, 4.14, 7.92], [0.06, 2.12, 8.01], [3.57, 6.36, 8.13], [1.27, 4.88, 9.08], [1.27, 7.86, 9.08], [4.01, 3.69, 9.79], [4.01, 0.55, 9.79], [0.77, 2.12, 10.47], [2.8, 6.37, 10.56], [0.03, 0.01, 10.88], [0.03, 4.23, 10.88], [3.02, 2.12, 11.24], [5.15, 6.37, 11.18], [1.81, 4.83, 12.08], [1.81, 7.9, 12.08], [4.74, 3.66, 12.76], [4.74, 0.59, 12.76], [2.17, 2.12, 13.57], [0.09, 6.37, 13.64], [2.93, 0.0, 13.94], [2.93, 4.24, 13.94], [5.77, 2.12, 14.24], [3.7, 6.37, 14.3], [1.13, 4.83, 15.12], [1.13, 7.9, 15.12], [4.06, 3.66, 15.8], [4.06, 0.59, 15.8], [0.76, 2.12, 16.61], [2.84, 6.37, 16.67], [0.0, 0.0, 16.98], [0.0, 4.24, 16.98], [3.03, 2.12, 17.28], [5.1, 6.37, 17.34], [1.81, 4.83, 18.15], [1.81, 7.9, 18.15], [4.74, 3.66, 18.83], [4.74, 0.59, 18.83], [2.21, 2.12, 19.72], [0.09, 6.37, 19.71], [2.95, 8.49, 20.01], [2.95, 4.24, 20.01], [5.75, 2.12, 20.35], [3.69, 6.37, 20.38], [1.11, 4.81, 21.18], [1.11, 7.92, 21.18], [4.17, 3.65, 21.83], [4.17, 0.59, 21.83], [0.68, 2.12, 22.69], [2.92, 6.37, 22.74], [0.09, 8.43, 23.07], [0.09, 4.3, 23.06], [2.91, 2.12, 23.18], [5.17, 6.36, 23.37], [2.13, 4.46, 23.87], [2.12, 8.26, 23.89], [3.25, 7.8, 36.15], [1.79, 0.72, 34.14], [3.25, 7.8, 32.08], [1.79, 0.71, 30.05], [3.28, 7.78, 27.99], [1.75, 0.72, 26.0], [3.25, 4.97, 36.15], [1.79, 6.38, 34.14], [3.25, 4.97, 32.08], [1.79, 6.38, 30.05], [3.28, 4.99, 27.99], [1.83, 6.39, 25.99], [3.25, 2.14, 36.15], [1.79, 3.55, 34.14], [3.25, 2.14, 32.08], [1.79, 3.57, 30.05], [3.21, 2.14, 28.01], [1.75, 3.57, 26.0], [0.32, 7.8, 36.15], [4.72, 0.72, 34.14], [0.32, 7.8, 32.08], [4.72, 0.73, 30.03], [0.31, 7.78, 27.99], [4.7, 0.76, 26.01], [0.32, 4.97, 36.15], [4.72, 6.38, 34.14], [0.32, 4.97, 32.08], [4.73, 6.38, 30.07], [0.32, 4.99, 27.99], [4.79, 6.38, 25.9], [0.32, 2.14, 36.15], [4.72, 3.55, 34.14], [0.32, 2.14, 32.08], [4.72, 3.55, 30.03], [0.34, 2.14, 28.01], [4.7, 3.52, 26.02]], "largest_force_eV_per_A": 0.039}, "run_times": ["structure search with the learned potential PET-MAD and D3 (96 atoms): 153 s on 16 vCPUs (AMD EPYC).", "r²SCAN+rVV10 potentials and edges of a bulk crystal in our DFT code (20 atoms): 8 s on 16 vCPUs (AMD EPYC).", "HSE06 band edges of a bulk crystal in our DFT code (20 atoms): 29 s on 60 vCPUs (AMD EPYC).", "r²SCAN+rVV10 relaxation of a slab in our DFT code, 3 runs (36 to 96 atoms): 21 to 238 s each on 16 vCPUs (AMD EPYC, Intel Xeon).", "r²SCAN+rVV10 single point of a slab in our DFT code, 3 runs (36 to 96 atoms): 30 to 296 s each on 16 vCPUs (AMD EPYC)."]}